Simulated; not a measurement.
{"reaction": "Pt(CH3)3Cp + N2H4 → Pt(NH2NH)(CH3)3 + CpH", "what": "Protolysis in the gas: the NH2NH of N2H4 takes the place of Cp on Pt, and that leaves with its H.", "abbreviations": {"CpH": "cyclopentadiene, C5H6", "Cp": "cyclopentadienyl, C5H5"}, "about": "One reaction of two uncharged molecules in the gas. The first is a precursor for atomic layer or chemical vapour deposition, a fragment of one or the product of its earlier exchanges, and the other a co-reactant, etchant, by-product or radical that it may meet. Such reactions run where doses overlap, and are only analogues of those on a surface. The reaction was listed by rule, so the same pair may react faster in another way, and its molecules may never have been made. Each is taken as a monomer, though some, such as BH3 and many of Al's, dimerise. Formulas show which atoms are joined, and no multiple bonds.", "method": {"program": "PySCF 2.15.1, in Gaussian basis sets with density fitting. Elements beyond Kr have scalar-relativistic core potentials, and lighter ones no relativity.", "search": "The learned potential OrbMol-v2 searched each molecule's shapes, conformers and spins. It sought the path from random guesses with the bonds half made, and by drawing the free molecules together, and followed each saddle down on both sides. Isomers of one complex are taken to interconvert freely.", "structures": "The lowest few forms of each molecule and the lowest path's saddles were relaxed in ωB97X-D3(BJ), in def2-TZVP with def2-SVP on C and H. So were that path's intermediates, and the reactants' complex and the deepest one where the potential binds them by over 34 kJ/mol, in one whole spin. That functional also gave the harmonic vibrations (by finite differences), the dipoles, the Mayer bond orders and the Hirshfeld charges, whose free atoms are spherical, spin-restricted Hartree–Fock ones.", "energies": "Single points on those structures in def2-TZVPD, with no counterpoise correction. ωB97M-V is the main method, and each molecule has the spin that is lowest in it. Open shells are unrestricted, and so is a singlet saddle, pair's complex or molecule with a partly filled d shell, where ωB97X-D3(BJ) finds that lower. Those states were tested for stability only in that functional, from which the others start. The d⁰ molecules of Cr, Ru and Os were tested too, unless a doubt says otherwise, but are taken as open shells only where all four functionals prefer that by 8 kJ/mol or more, since exact exchange favours it. Other singlet molecules are restricted and untested. r²SCAN has no exact exchange, and usually puts barriers too low. Spin–orbit coupling is left out, but for the levels of free O, OH and halogen atoms, which are from separate first-order PBE0 runs in our DFT code.", "thermal_terms": "Ideal gases at 1 bar, of rigid rotors with unscaled harmonic vibrations, each in one conformer. The entropy of modes under about 100 cm⁻¹ is damped by Grimme's formula. All the methods share these terms.", "rates": "Transition-state theory from the free reactants over each saddle, with Eckart's tunnelling. That is in series with their meeting, as hard spheres 5 Å across, and with the products' parting, by detailed balance with such a meeting (or for a single product, with its falling apart at kT/h). They're forward rates, in the limit of high pressure, with any complex in a steady state. An error of 10 kJ/mol changes one eightfold at 300 °C. The shared entropies' error can be tenfold too, and isn't in the spread."}, "known_errors": ["Against measurements on small molecules, ωB97M-V missed three of our five marks. Its reaction enthalpies are off by 7 kJ/mol on average (8%) in 27 cases with no transition metal, which passed, and by 20 (24%) in 14 with one, which missed. Its 16 rates of abstraction are off threefold on average, which passed. Its 12 other rates are off twentyfold, and their changes between like cases by 106%, which missed. The worst are its only two of transition metals: Ti(NMe2)4 with NH3 is ten million times too slow, for no known reason, and Fe(CO)4 with H2, which changes spin, 20,000 times too fast. Its 20 activation energies are off by 7 kJ/mol (42%), which missed. In that order CCSD(T), which lacks that Ti case, is off by 6%, 16%, elevenfold, eightfold and 21%. Four more cases have no calculated rate. Nearly all the rates are of silanes and germanes, and none is of Mo, W, Ru, Rh or Ir, nor of an exchange between centres, a silylation, an addition to an oxo or a transfer of O.", "In 47 random cases with a rate, most of them small, a separate search from other random starts gave one over ten times higher in 1 (2%), by 300,000 times, and over ten times lower in 2.", "DFT refines only the potential's lowest saddle for a stage, unless that fails. "], "molecules": {"Pt(CH3)3Cp": {"spin": "singlet", "reacting_bonds": ["Pt–C 2.32 Å, order 0.29; summed over that group's 5 donor atoms, 1.37"], "charges_e": ["Pt +0.49"], "dipole_D": 1.34, "symmetry_number": 1}, "N2H4": {"spin": "singlet", "reacting_bonds": ["H–N 1.02 Å, order 0.99"], "dipole_D": 2.04, "symmetry_number": 2}, "Pt(NH2NH)(CH3)3": {"spin": "singlet", "reacting_bonds": ["Pt–N 2.06 Å, order 0.63; summed over that group's 2 donor atoms, 0.97"], "charges_e": ["Pt +0.51"], "dipole_D": 2.94, "symmetry_number": 1}, "CpH": {"spin": "singlet", "reacting_bonds": ["H–C 1.11 Å, order 0.92"], "dipole_D": 0.49, "symmetry_number": 2}}, "reaction_enthalpy_at_298_K_kJ_mol": {"ωB97M-V": 138.6, "PW6B95-D3(BJ)": 138.2, "PBE0-D3(BJ)": 133.7, "r²SCAN-D4": 119.4, "range": "19.2 kJ/mol, 14% of their mean size", "signs": "agree"}, "of_which_zero_point_kJ_mol": -5.1, "reaction_entropy_at_298_K_J_mol_K": 7.2, "ωB97M-V_reaction_free_energy_at_1_bar_kJ_mol": {"100 °C": 135.5, "200 °C": 134.2, "300 °C": 132.7, "400 °C": 131.1}, "paths": [{"whole_spin": "singlet", "tries": 152, "path": "The lowest found. A lower one may exist.", "stages": [{"saddle_between": "the reactants' complex and the products' complex, by descents on the potential, whose saddle is like this one", "imaginary_mode_cm-1": "1213i", "enthalpy_over_the_free_reactants_at_298_K_kJ_mol": {"ωB97M-V": 93.1, "PW6B95-D3(BJ)": 94.2, "PBE0-D3(BJ)": 73.9, "r²SCAN-D4": 54.1, "range": "40.1 kJ/mol, 51% of their mean size", "signs": "agree"}, "of_which_zero_point_kJ_mol": -5.4, "entropy_at_298_K_J_mol_K": -200.6, "parting": ["Pt–C 2.48 Å, order 0.31; summed over that group's 5 donor atoms, 0.54", "H–N 1.41 Å, order 0.29"], "forming": ["Pt–N 2.12 Å, order 0.45; summed over that group's 2 donor atoms, 0.79", "H–C 1.32 Å, order 0.58"], "charge_on_the_first_reactants_atoms_e": -0.09, "structure_Å": "Pt 0.00 0.00 0.00; C -1.41 -0.82 -1.25; H -1.38 -1.92 -1.15; H -2.43 -0.49 -1.00; H -1.22 -0.57 -2.30; C -1.08 1.71 -0.21; H -2.05 1.61 0.31; H -0.52 2.55 0.24; H -1.28 1.94 -1.27; C 1.07 0.49 -1.66; H 0.49 1.12 -2.34; H 1.34 -0.44 -2.19; H 1.99 1.03 -1.38; C 0.19 -0.39 3.37; H 0.49 0.08 4.31; C 0.09 -1.85 3.21; H 0.71 -2.58 3.74; C -0.85 -2.14 2.26; H -1.11 -3.12 1.87; C -1.45 -0.89 1.81; H -2.36 -0.81 1.21; C -0.88 0.15 2.55; H -1.18 1.20 2.53; N 1.69 -1.24 0.65; H 1.57 -1.95 1.37; H 2.47 -1.44 0.04; N 1.72 0.08 1.24; H 1.15 -0.09 2.51; H 2.60 0.54 1.01"}], "lowest_complexes_found": [{"what": "the products' complex", "enthalpy_over_the_free_reactants_at_298_K_kJ_mol": {"ωB97M-V": 65.8, "PW6B95-D3(BJ)": 72.8, "PBE0-D3(BJ)": 64.9, "r²SCAN-D4": 47.7, "range": "25.1 kJ/mol, 40% of their mean size", "signs": "agree"}, "entropy_at_298_K_J_mol_K": -191.4, "parting": ["Pt–C 2.46 Å, order 0.28; summed over that group's 5 donor atoms, 0.53", "H–N 2.59 Å, order 0.00"], "forming": ["Pt–N 2.10 Å, order 0.60; summed over that group's 2 donor atoms, 1.00", "H–C 1.10 Å, order 0.90"], "other_bonds_between_the_two": ["C–N 4.12 Å, order 0.13"], "charge_on_the_first_reactants_atoms_e": 0.07}]}], "rates": {"°C": [100, 200, 300, 400], "log10_rate_constant_cm3_per_molecule_and_s": {"ωB97M-V": [-29.9, -26.9, -24.8, -23.4], "PW6B95-D3(BJ)": [-30.0, -27.0, -24.9, -23.5], "PBE0-D3(BJ)": [-27.9, -24.8, -23.1, -21.9], "r²SCAN-D4": [-25.8, -22.7, -21.3, -20.3], "range": [4.2, 4.3, 3.6, 3.2]}, "ωB97M-V_log10_chance_per_collision": [-20.5, -17.5, -15.5, -14.1], "ωB97M-V_limited_at_300_°C_by": "a saddle", "ωB97M-V_tunnelling_factor_at_the_highest_saddle": [1.0, 1.0, 1.0, 1.0]}, "run_times": ["search over shapes, conformers and spins, with the learned potential OrbMol-v2, 4 runs (6 to 23 atoms): 16 to 211 s each on 4 vCPUs (AMD EPYC, Intel Xeon).", "ωB97X-D3(BJ) relaxations and vibrations, and single points in four functionals, in PySCF (23 atoms): 1,538 s on 8 vCPUs (AMD EPYC).", "ωB97X-D3(BJ) relaxations and vibrations, and single points in four functionals, in PySCF, 2 runs (6 to 11 atoms): 35 to 154 s each on 4 vCPUs (AMD EPYC).", "ωB97X-D3(BJ) relaxations and vibrations, and single points in four functionals, in PySCF (18 atoms): 1,122 s on 16 vCPUs (AMD EPYC).", "search for a reaction's path, with the learned potential OrbMol-v2, 2 runs (29 atoms): 1,394 to 1,813 s each on 16 vCPUs (AMD EPYC).", "ωB97X-D3(BJ) saddle search and vibrations, and single points in four functionals, in PySCF (29 atoms): 2,995 s on 16 vCPUs (AMD EPYC).", "ωB97X-D3(BJ) relaxation of a complex, its vibrations, and single points in four functionals, in PySCF (29 atoms): 3,112 s on 16 vCPUs (Intel Xeon)."]}